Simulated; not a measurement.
{"formula": "SrHfSi3O9", "space_group": "P-6c2", "property": "effective masses", "method": {"name": "r²SCAN without spin–orbit coupling or phonons, as the bare bands' conductivity masses, averaged over each edge's carriers at 300 K", "program": "The DFT code and BoltzTraP2 26.3.1", "known_error": "We have no test on bands as narrow as its holes', whose masses depend strongly on the functional, and whose real carriers often hop as small polarons, while in our tests the electrons' masses of 12 semiconductors were 8% off HSE06's."}, "notes": ["A carrier's mass is the harmonic mean over directions.", "The distance to the next band is the least at one k-point, among the states within 0.1 eV of the edge.", "The remaining notes are on the crystal's structure and ground state.", "The gap in r²SCAN is typically 20 to 30% too narrow, by our tests."], "structure": {"cell": {"a": 6.622, "c": 10.036}, "sites": [["Sr", "2a", 0, 0, 0], ["Hf", "2c", "1/3", "2/3", 0], ["Si", "6k", 0.4333, 0.052, 0.25], ["O", "6k", 0.419, 0.2912, 0.25], ["O", "12l", 0.0877, 0.394, 0.1157]], "relaxed_in": "r²SCAN", "starting_structure": "a guess, made by putting other elements into another crystal's structure, and relaxing or resizing it with learned potentials"}, "values": {"electron_mass_mₑ": 0.54, "electron_masses_by_direction_mₑ": {"in the ab plane": 0.54, "along c": 0.53}, "electron_density_of_states_mass_mₑ": 0.53, "effective_density_of_conduction_states_at_300_K_per_cm3": 9.6e+18, "conduction_bottom_at": "Γ", "distance_to_the_next_conduction_band_eV": 0.75, "hole_mass_mₑ": 3.2, "hole_masses_by_direction_mₑ": {"in the ab plane": 10, "along c": 1.3}, "hole_density_of_states_mass_mₑ": 7.2, "effective_density_of_valence_states_at_300_K_per_cm3": 4.9e+20, "valence_top_at": "K", "distance_to_the_next_valence_band_eV": 0.12}, "ground_state": {"method": "r²SCAN", "program": "dft", "energy_above_hull_meV_per_atom": 2, "magnetic_order": "none"}, "run_times": {"this_property": ["r²SCAN single point with band energies, 5 runs (28 atoms, 48 k-points): from 15 s (bands at 24 k-points) to 61 s (bands at 320 k-points) on 16 vCPUs (AMD EPYC), summing to 3.7 min.", "BoltzTraP2, band interpolation and Boltzmann transport (28 atoms, 5 bands, 360 irreducible k-points): 5 s on 4 vCPUs (AMD EPYC).", "Together these used 60 vCPU-minutes."]}}